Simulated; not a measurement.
{"material": "P31c Ge₃N₄(10-10) on Fm-3m SrCl₂(110)", "family": "junctions of semiconductors and insulators", "design": {"substrate": "SrCl2", "film": "Ge3N4", "fit": 1}, "method": "One abrupt interface between two stoichiometric slabs in vacuum, at 0 K, with the film strained to the substrate. Indices are on the axes of each space group's standard setting. Each crystal was relaxed beforehand in r²SCAN+rVV10 in VASP. The learned potential PET-MAD ranked its faces and endings, and with D3 chose the arrangement, and but for magnetic metals and some other magnets set the film's thinning and inner displacements and each slab's far face, which DFT holds as they are. r²SCAN+rVV10 in our DFT code (PAW, 480 eV, dipole correction) relaxed up to 6 Å on each side of the interface, and the same atoms of each slab alone, for up to three pairs of endings. The values are those of the pair with the highest work of separation less the cost of its two cuts, which is the potential's less what the bare slabs gain in DFT. Band edges are those of the unstrained bulk crystals in HSE06, plus any spin–orbit shift from r²SCAN in VASP, lined up by the atoms' potentials in each slab's middle, and followed to the interface along any field there.", "check_against_measurements": {"summary": "The valence offsets were compared with published measurements on 103 pairs, whatever face was measured, and the conduction offsets on 40, many of them derived from measured gaps. They were 0.91 and 0.93 eV off (root mean square). Half of the valence offsets were within 0.38 eV, but 19 missed by over 1 eV, and the worst by 3.9 eV. Sorted afterwards, those with a face that is said to be made neutral by a partly filled plane, or with a warning of a field, did no better than predicting no change, and those with a gap of over 6 eV were about 1.2 eV off. The work and the dipole are unchecked. About a fifth of the library was added after this comparison: most of its magnets, ordered alloys and semimetals, every crystal of over 24 atoms, and those with Pr, Nd or a noble gas.", "properties": {"valence offset": {"bar": "missed, with a mean error in a change of 0.92 eV, against a bar of 0.35 and 1.76 for predicting no change", "least_change_taken_as_resolved": "0.95 eV"}, "conduction offset": {"bar": "missed, with a mean error in a change of 0.70 eV, against a bar of 0.35 and 1.42 for predicting no change", "least_change_taken_as_resolved": "0.95 eV"}}}, "known_limit": "Our DFT code often warns that a k-mesh, which is shifted off Γ, lacks the crystal's symmetry. For 107 bulk crystals with that warning, the HSE06 gaps were within 0.1 eV of VASP's. Its effect on the slabs is untested.", "warnings": ["Only those faces of Ge₃N₄ that have small cells were tried, so it may have one of lower energy.", "Nothing tests how far the two crystals would react in time, or whether this interface could be grown. Other faces, endings or oxygen contents can give very different values."], "caution": "Some of these results are doubtful; see the notes after them.", "substrate": {"formula": "SrCl2", "space_group": "Fm-3m", "lattice_lengths_A": [6.962, 6.962, 6.962], "face": "(110)", "cells_in_the_ending": 1, "outer_planes_before_relaxing": "SrCl₂, SrCl₂ at 2.5 Å", "on_the_relaxed_bare_face": "each element's outermost atom lies at a depth of 0.0 Å for Cl and 0.3 Å for Sr", "hse06_gap_eV": 6.65, "r2scan_rvv10_gap_without_spin_orbit_coupling_eV": 5.85, "spin_orbit_coupling_included": true, "bare_ionisation_energy_eV": 7.23, "bare_electron_affinity_eV": 0.58}, "film": {"formula": "Ge3N4", "space_group": "P31c", "lattice_lengths_A": [8.207, 8.207, 5.936], "face": "(10-10)", "cells_in_the_ending": 1, "outer_planes_before_relaxing": "Ge, GeN at 0.7 Å, N₄ at 1.3 Å, Ge at 1.8 Å (the cut goes through a plane of Ge₂, and leaves it partly filled, with Ge)", "on_the_relaxed_bare_face": "each element's outermost atom lies at a depth of 0.0 Å for Ge and 0.2 Å for N", "note": "The lattice lengths are the unstrained crystal's, and the bare levels the strained film's.", "hse06_gap_eV": 3.82, "r2scan_rvv10_gap_without_spin_orbit_coupling_eV": 2.77, "spin_orbit_coupling_included": true, "bare_ionisation_energy_eV": 6.74, "bare_electron_affinity_eV": 2.92}, "fit": "2 cells of Ge₃N₄(10-10) on 3 of SrCl₂(110), with [1-210] along [1-1-2], in 102.8 Å² and 240 atoms; the film is strained by +3.9% and +1.6% in the plane and −1.9% along its normal", "values": {"valence_offset_eV": 1.58, "conduction_offset_eV": -1.24, "work_of_separation_J_per_m2": 0.86, "shortest_distance_across_A": 2.2, "interface_dipole_eV": 1.09, "alignment": "straddling (type I), with the lower conduction edge in Ge₃N₄ and the higher valence edge in Ge₃N₄"}, "standard_errors": {}, "definitions": {"valence_offset_eV": "The film's valence edge less the substrate's.", "conduction_offset_eV": "The film's conduction edge less the substrate's.", "work_of_separation_J_per_m2": "The energy to part the interface into two relaxed slabs, with the film still strained.", "shortest_distance_across_A": "The shortest distance between an atom of the substrate and one of the film.", "interface_dipole_eV": "How far joining raises the film's levels against the substrate's, from where a common vacuum level puts them."}, "search": ["the learned potential PET-MAD, with D3's dispersion, relaxed 32 placings, and has a work of separation of 0.88 J/m² for this one", "SrCl₂ ends, before relaxing and in one cell of its face, in SrCl₂, SrCl₂ at 2.5 Å", "Ge₃N₄ ends, before relaxing and in one cell of its face, in Ge, GeN at 0.7 Å, N₄ at 1.3 Å, Ge at 1.8 Å (the cut goes through a plane of Ge₂, and leaves it partly filled, with Ge)"], "other_endings": [], "bonding": "shortest distance across 2.20 Å (Ge–Cl, the film's atom first); contacts within 1.17 times their covalent radii and 0.7 Å of both atoms' shortest: Ge–Cl 2.9 per nm² at 2.20–2.38 Å, N–Sr 3.9 per nm² at 2.43–2.81 Å", "structure": {"cell_A": [[4.923, 6.962, 0.0], [-9.846, 6.962, 0.0], [0.0, 0.0, 53.76]], "symbols": "Sr Cl Cl Sr Cl Cl Sr Cl Cl Sr Cl Cl Sr Cl Cl Sr Cl Cl Sr Cl Cl Sr Cl Cl Sr Cl Cl Sr Cl Cl Sr Cl Cl Sr Cl Cl Sr Cl Cl Sr Cl Cl Sr Cl Cl Sr Cl Cl Sr Cl Cl Sr Cl Cl Sr Cl Cl Sr Cl Cl Sr Cl Cl Sr Cl Cl Sr Cl Cl Sr Cl Cl Ge Ge N N N N N Ge Ge Ge Ge N N N N N N Ge Ge Ge Ge N N N N N Ge Ge Ge Ge N N N N N Ge Ge Ge Ge N N N N N N Ge Ge Ge Ge N N N N N Ge Ge Ge Ge N N N N N Ge Ge Ge Ge N N N N N N Ge Ge Ge Ge N N N N N Ge Ge Ge Ge N N N N N Ge Ge Ge Ge N N N N N N Ge Ge Ge Ge N N N N N Ge Ge Ge Ge N N N N N Ge Ge Ge Ge N N N N N N Ge Ge Ge Ge N N N N N Ge Ge Ge Ge N N N N N Ge Ge Ge Ge N N N N N N Ge Ge Ge Ge N N N N N Ge Ge", "substrate_atoms": 72, "positions_from_the_learned_potential_A": [[-2.47, 10.45, 7.45], [-4.93, 12.14, 7.14], [-4.92, 8.75, 7.14], [-4.92, 6.96, 9.56], [-2.46, 8.68, 9.72], [-7.38, 5.25, 9.72], [-2.46, 10.44, 12.14], [-4.92, 12.18, 12.14], [-4.92, 8.7, 12.14], [-4.92, 6.96, 14.6], [-2.46, 8.7, 14.6], [-7.38, 5.22, 14.6], [-2.46, 10.44, 17.07], [-4.92, 12.18, 17.07], [-4.92, 8.7, 17.07], [-4.92, 6.96, 19.53], [-2.46, 8.7, 19.53], [-2.46, 12.18, 19.53], [-2.33, 10.38, 21.96], [-4.92, 12.09, 21.88], [-4.85, 8.65, 22.31], [-5.26, 7.23, 25.3], [-1.96, 8.65, 24.65], [-7.25, 5.22, 24.32], [2.46, 3.48, 7.45], [-0.0, 5.18, 7.14], [-0.0, 1.79, 7.14], [0.0, 0.0, 9.56], [-7.38, 8.68, 9.72], [2.46, 5.25, 9.72], [2.46, 3.48, 12.14], [0.0, 5.22, 12.14], [-0.0, 1.74, 12.14], [0.0, 0.0, 14.6], [-7.38, 8.7, 14.6], [2.46, 5.22, 14.6], [2.46, 3.48, 17.07], [0.0, 5.22, 17.07], [0.0, 1.74, 17.07], [0.0, 0.0, 19.53], [-7.38, 8.7, 19.53], [2.46, 5.22, 19.53], [-7.35, 10.35, 21.98], [-0.04, 4.92, 22.72], [-0.02, 1.71, 21.86], [-9.41, 6.97, 24.06], [-7.59, 9.01, 24.59], [3.06, 5.32, 24.72], [-2.47, 3.48, 7.45], [-4.93, 5.18, 7.14], [-0.0, 8.75, 7.14], [0.0, 6.96, 9.56], [2.46, 8.68, 9.72], [-2.46, 5.25, 9.72], [-2.46, 3.48, 12.14], [-4.92, 5.22, 12.14], [0.0, 8.7, 12.14], [-0.0, 6.96, 14.6], [-2.46, 1.74, 14.6], [-2.46, 5.22, 14.6], [-2.46, 3.48, 17.07], [-4.92, 5.22, 17.07], [0.0, 8.7, 17.07], [-0.0, 6.96, 19.53], [-2.46, 1.74, 19.53], [-2.46, 5.22, 19.53], [-2.66, 3.52, 22.0], [-4.97, 5.16, 21.75], [0.07, 8.57, 21.96], [-0.85, 4.47, 25.65], [-1.99, 1.72, 24.65], [-3.41, 5.04, 24.65], [1.51, 7.11, 46.62], [-0.1, 10.32, 45.97], [-1.79, 9.78, 46.52], [0.89, 8.65, 46.08], [-4.42, 4.93, 46.35], [-4.28, 9.06, 46.16], [-2.2, 6.68, 45.76], [-2.62, 8.39, 45.51], [-0.74, 5.9, 44.95], [0.99, 8.52, 44.15], [-3.44, 5.46, 44.96], [-1.84, 4.57, 44.27], [0.13, 10.13, 44.05], [-2.49, 8.86, 43.74], [0.03, 7.05, 43.71], [-2.17, 11.92, 43.72], [-4.33, 6.46, 43.6], [-1.27, 3.09, 43.29], [-1.47, 10.28, 43.18], [-3.3, 7.66, 42.62], [-0.2, 6.77, 41.94], [-4.53, 8.56, 41.58], [-2.0, 6.89, 41.56], [-1.74, 3.06, 41.46], [-1.52, 10.4, 41.36], [0.64, 8.19, 41.05], [2.48, 8.43, 40.79], [-0.61, 4.07, 40.38], [-0.61, 9.29, 40.19], [-2.45, 6.69, 39.78], [-4.29, 6.45, 39.53], [-1.52, 5.18, 39.21], [-1.74, 8.28, 39.12], [-6.92, 5.15, 39.01], [-4.53, 3.34, 38.99], [-5.11, 5.05, 38.6], [-3.29, 2.43, 37.95], [-1.42, 5.05, 37.38], [-1.27, 8.27, 37.33], [0.58, 8.07, 37.12], [-2.14, 6.68, 36.81], [-4.92, 5.36, 36.8], [-2.46, 3.62, 36.8], [-4.6, 8.43, 36.79], [-1.88, 9.8, 36.47], [1.19, 6.53, 36.26], [-3.89, 6.79, 36.22], [-5.75, 4.16, 35.65], [-2.65, 3.31, 35.0], [-6.99, 5.08, 34.61], [-4.46, 3.41, 34.59], [0.72, 6.54, 34.48], [-3.98, 6.92, 34.39], [-1.82, 4.71, 34.07], [0.02, 4.95, 33.82], [1.85, 7.55, 33.41], [-3.07, 5.81, 33.22], [0.02, 10.17, 32.81], [-1.83, 9.93, 32.55], [0.94, 8.66, 32.24], [-4.2, 4.8, 32.14], [-4.46, 8.63, 32.04], [-2.07, 6.82, 32.02], [-2.65, 8.52, 31.65], [-0.83, 5.91, 30.98], [1.04, 8.56, 30.42], [-3.75, 4.82, 30.33], [-1.89, 4.63, 30.08], [0.3, 10.18, 29.87], [-2.44, 8.79, 29.88], [0.03, 7.13, 29.87], [-2.33, 11.87, 29.48], [-4.28, 6.31, 29.35], [-1.28, 3.09, 29.16], [-1.45, 10.24, 29.33], [-3.18, 7.64, 28.64], [-0.11, 6.73, 28.09], [-4.7, 8.38, 27.79], [-1.82, 7.24, 27.45], [-1.8, 3.04, 27.42], [-1.64, 10.32, 27.47], [0.59, 8.11, 26.99], [2.39, 8.47, 26.96], [-1.11, 8.8, 26.67], [-3.41, 10.6, 46.62], [4.83, 6.83, 45.97], [3.13, 6.3, 46.52], [-4.04, 12.13, 46.08], [0.5, 1.45, 46.35], [0.64, 5.58, 46.16], [-7.12, 10.16, 45.76], [2.3, 4.91, 45.51], [-5.67, 9.38, 44.95], [-3.93, 12.0, 44.15], [-8.36, 8.94, 44.96], [-6.76, 8.05, 44.27], [-4.79, 13.61, 44.05], [2.44, 5.37, 43.74], [-4.89, 10.53, 43.71], [2.76, 8.44, 43.72], [0.59, 2.97, 43.6], [-6.19, 6.57, 43.29], [3.45, 6.8, 43.18], [1.62, 4.18, 42.62], [-5.12, 10.25, 41.94], [0.39, 5.08, 41.58], [-6.92, 10.37, 41.56], [-6.66, 6.54, 41.46], [3.4, 6.92, 41.36], [-4.29, 11.67, 41.05], [-2.45, 11.91, 40.79], [-5.53, 7.55, 40.38], [-5.53, 12.77, 40.19], [-7.37, 10.17, 39.78], [0.64, 2.97, 39.53], [-6.44, 8.66, 39.21], [3.19, 4.8, 39.12], [-2.0, 1.67, 39.01], [-9.45, 6.82, 38.99], [-0.18, 1.57, 38.6], [-8.21, 5.91, 37.95], [-6.35, 8.53, 37.38], [-6.19, 11.75, 37.33], [-4.34, 11.55, 37.12], [-7.06, 10.17, 36.81], [-0.0, 1.88, 36.8], [-7.38, 7.1, 36.8], [0.32, 4.94, 36.79], [3.04, 6.32, 36.47], [-3.73, 10.01, 36.26], [1.04, 3.31, 36.22], [-0.83, 0.68, 35.65], [-7.57, 6.79, 35.0], [-2.07, 1.6, 34.61], [-9.38, 6.89, 34.59], [-4.2, 10.02, 34.48], [0.94, 3.44, 34.39], [-6.75, 8.19, 34.07], [-4.91, 8.43, 33.82], [-3.07, 11.03, 33.41], [-7.99, 9.29, 33.22], [-4.91, 13.65, 32.81], [3.1, 6.45, 32.55], [-3.98, 12.14, 32.24], [0.73, 1.32, 32.14], [0.46, 5.15, 32.04], [-6.99, 10.3, 32.02], [2.28, 5.05, 31.64], [-5.76, 9.4, 31.0], [-3.92, 12.02, 30.4], [-8.65, 8.28, 30.33], [-6.79, 8.18, 30.0], [-4.62, 13.66, 29.84], [2.47, 5.37, 29.87], [-4.93, 10.57, 29.88], [-2.14, 1.52, 29.83], [0.58, 2.84, 29.44], [-5.91, 7.11, 28.71], [3.46, 6.84, 29.36], [1.59, 4.21, 28.66], [-5.14, 10.13, 28.13], [0.44, 5.11, 27.62], [-6.84, 10.68, 27.54], [-6.74, 6.54, 27.21], [3.35, 6.91, 27.47], [-4.39, 11.52, 27.09], [-2.62, 11.94, 27.54], [-6.11, 12.22, 26.83]], "relaxed_positions_A": [[-2.47, 10.45, 7.45], [-4.93, 12.14, 7.14], [-4.92, 8.75, 7.14], [-4.92, 6.96, 9.56], [-2.46, 8.68, 9.72], [-7.38, 5.25, 9.72], [-2.46, 10.44, 12.14], [-4.92, 12.18, 12.14], [-4.92, 8.7, 12.14], [-4.92, 6.96, 14.6], [-2.46, 8.7, 14.6], [-7.38, 5.22, 14.6], [-2.46, 10.44, 17.07], [-4.92, 12.18, 17.07], [-4.92, 8.7, 17.07], [-4.92, 6.96, 19.53], [-2.46, 8.7, 19.53], [-2.46, 12.18, 19.53], [-2.34, 10.38, 21.96], [-4.92, 12.1, 21.89], [-4.85, 8.64, 22.32], [-5.26, 7.22, 25.29], [-1.98, 8.65, 24.64], [-7.25, 5.22, 24.32], [2.46, 3.48, 7.45], [-0.0, 5.18, 7.14], [-0.0, 1.79, 7.14], [0.0, 0.0, 9.56], [-7.38, 8.68, 9.72], [2.46, 5.25, 9.72], [2.46, 3.48, 12.14], [0.0, 5.22, 12.14], [0.0, 1.74, 12.14], [0.0, 0.0, 14.6], [-7.38, 8.7, 14.6], [2.46, 5.22, 14.6], [2.46, 3.48, 17.07], [0.0, 5.22, 17.07], [0.0, 1.74, 17.07], [0.0, 0.0, 19.53], [-7.38, 8.7, 19.53], [2.46, 5.22, 19.53], [-7.35, 10.35, 21.99], [-0.03, 4.94, 22.69], [-0.02, 1.72, 21.86], [-9.42, 6.98, 24.09], [-7.6, 9.03, 24.61], [3.04, 5.33, 24.71], [-2.47, 3.48, 7.45], [-4.93, 5.18, 7.14], [-0.0, 8.75, 7.14], [0.0, 6.96, 9.56], [2.46, 8.68, 9.72], [-2.46, 5.25, 9.72], [-2.46, 3.48, 12.14], [-4.92, 5.22, 12.14], [0.0, 8.7, 12.14], [0.0, 6.96, 14.6], [-2.46, 1.74, 14.6], [-2.46, 5.22, 14.6], [-2.46, 3.48, 17.07], [-4.92, 5.22, 17.07], [0.0, 8.7, 17.07], [0.0, 6.96, 19.53], [-2.46, 1.74, 19.53], [-2.46, 5.22, 19.53], [-2.66, 3.53, 22.0], [-4.97, 5.16, 21.74], [0.06, 8.58, 21.96], [-0.82, 4.45, 25.64], [-2.0, 1.72, 24.65], [-3.42, 5.01, 24.65], [1.51, 7.11, 46.62], [-0.1, 10.31, 45.97], [-1.79, 9.77, 46.51], [0.89, 8.65, 46.07], [-4.42, 4.92, 46.35], [-4.28, 9.06, 46.16], [-2.2, 6.68, 45.75], [-2.62, 8.38, 45.51], [-0.74, 5.9, 44.94], [0.99, 8.52, 44.15], [-3.44, 5.46, 44.96], [-1.84, 4.57, 44.26], [0.13, 10.12, 44.05], [-2.49, 8.85, 43.73], [0.03, 7.05, 43.71], [-2.17, 11.92, 43.72], [-4.33, 6.45, 43.6], [-1.27, 3.09, 43.29], [-1.47, 10.27, 43.18], [-3.3, 7.65, 42.61], [-0.2, 6.77, 41.93], [-4.53, 8.56, 41.58], [-2.0, 6.88, 41.56], [-1.74, 3.06, 41.45], [-1.52, 10.39, 41.36], [0.64, 8.18, 41.04], [2.48, 8.42, 40.79], [-0.61, 4.07, 40.38], [-0.61, 9.28, 40.19], [-2.45, 6.68, 39.78], [-4.29, 6.44, 39.52], [-1.52, 5.17, 39.21], [-1.74, 8.28, 39.11], [-6.92, 5.14, 39.01], [-4.53, 3.34, 38.99], [-5.11, 5.05, 38.6], [-3.29, 2.42, 37.95], [-1.42, 5.05, 37.37], [-1.27, 8.26, 37.33], [0.58, 8.06, 37.12], [-2.14, 6.68, 36.81], [-4.92, 5.36, 36.8], [-2.46, 3.62, 36.8], [-4.6, 8.42, 36.78], [-1.88, 9.8, 36.47], [1.19, 6.52, 36.26], [-3.89, 6.79, 36.22], [-5.75, 4.16, 35.64], [-2.65, 3.31, 35.0], [-6.99, 5.08, 34.6], [-4.46, 3.4, 34.58], [0.72, 6.54, 34.48], [-3.98, 6.91, 34.38], [-1.82, 4.7, 34.07], [0.02, 4.94, 33.82], [1.85, 7.55, 33.41], [-3.07, 5.8, 33.21], [0.02, 10.17, 32.8], [-1.82, 9.92, 32.55], [0.94, 8.65, 32.23], [-4.2, 4.79, 32.14], [-4.46, 8.62, 32.04], [-2.07, 6.82, 32.02], [-2.65, 8.51, 31.65], [-0.82, 5.91, 30.97], [1.04, 8.56, 30.42], [-3.75, 4.83, 30.33], [-1.89, 4.63, 30.07], [0.3, 10.18, 29.86], [-2.42, 8.78, 29.87], [0.04, 7.11, 29.86], [-2.33, 11.86, 29.47], [-4.28, 6.31, 29.35], [-1.27, 3.1, 29.15], [-1.45, 10.23, 29.33], [-3.18, 7.63, 28.63], [-0.1, 6.72, 28.07], [-4.7, 8.37, 27.79], [-1.82, 7.24, 27.44], [-1.76, 3.03, 27.4], [-1.65, 10.31, 27.47], [0.59, 8.11, 26.98], [2.38, 8.47, 26.96], [-1.12, 8.8, 26.66], [-3.41, 10.59, 46.62], [4.83, 6.83, 45.97], [3.13, 6.29, 46.51], [-4.04, 12.13, 46.07], [0.5, 1.44, 46.35], [0.64, 5.58, 46.16], [-7.12, 10.16, 45.75], [2.3, 4.9, 45.51], [-5.67, 9.38, 44.94], [-3.93, 12.0, 44.15], [-8.36, 8.94, 44.96], [-6.76, 8.05, 44.26], [-4.79, 13.6, 44.05], [2.44, 5.37, 43.73], [-4.89, 10.53, 43.71], [2.76, 8.43, 43.72], [0.59, 2.97, 43.6], [-6.19, 6.57, 43.29], [3.45, 6.79, 43.18], [1.62, 4.17, 42.61], [-5.12, 10.25, 41.93], [0.39, 5.08, 41.58], [-6.92, 10.37, 41.56], [-6.66, 6.54, 41.45], [3.4, 6.91, 41.36], [-4.29, 11.66, 41.04], [-2.45, 11.9, 40.79], [-5.53, 7.55, 40.38], [-5.53, 12.77, 40.19], [-7.37, 10.17, 39.78], [0.64, 2.96, 39.52], [-6.44, 8.65, 39.21], [3.19, 4.79, 39.11], [-2.0, 1.66, 39.01], [-9.45, 6.82, 38.99], [-0.18, 1.56, 38.6], [-8.21, 5.9, 37.95], [-6.35, 8.53, 37.37], [-6.19, 11.74, 37.33], [-4.34, 11.54, 37.12], [-7.06, 10.16, 36.81], [-0.0, 1.88, 36.8], [-7.38, 7.1, 36.8], [0.32, 4.94, 36.78], [3.04, 6.32, 36.47], [-3.73, 10.0, 36.26], [1.04, 3.31, 36.22], [-0.83, 0.68, 35.64], [-7.57, 6.79, 35.0], [-2.07, 1.6, 34.6], [-9.38, 6.88, 34.58], [-4.2, 10.02, 34.48], [0.94, 3.43, 34.38], [-6.75, 8.18, 34.07], [-4.91, 8.42, 33.82], [-3.07, 11.03, 33.41], [-7.99, 9.28, 33.21], [-4.91, 13.65, 32.8], [3.1, 6.44, 32.55], [-3.98, 12.13, 32.23], [0.73, 1.31, 32.14], [0.46, 5.14, 32.04], [-6.99, 10.3, 32.02], [2.27, 5.04, 31.64], [-5.76, 9.39, 30.99], [-3.92, 12.01, 30.39], [-8.64, 8.28, 30.33], [-6.79, 8.18, 29.99], [-4.62, 13.66, 29.84], [2.47, 5.36, 29.86], [-4.92, 10.56, 29.87], [-2.15, 1.52, 29.81], [0.58, 2.84, 29.44], [-5.91, 7.1, 28.71], [3.46, 6.84, 29.35], [1.59, 4.2, 28.65], [-5.14, 10.12, 28.11], [0.44, 5.1, 27.61], [-6.84, 10.68, 27.54], [-6.74, 6.53, 27.2], [3.34, 6.91, 27.46], [-4.39, 11.52, 27.09], [-2.63, 11.94, 27.53], [-6.12, 12.21, 26.83]], "largest_force_eV_per_A": 0.045}, "notes_on_the_results": {"warnings": ["Alone, the slab of Ge₃N₄ has states deep in its gap, as a face that isn't fully reconstructed does. Its bare levels, the dipole and the work may therefore be far from a real surface's, and so may the line-up where the crystals hardly bond.", "The joined cell has rearranged, moving an atom of Sr in SrCl₂ by 2.9 Å, and another search could end elsewhere.", "The crystals have begun to react or mix, and the values include that. These atoms have lost at least half of their shortest bonds to their own crystal, and are bonded to the other: 1 Sr of SrCl₂ (from Cl to N)."]}, "run_times": ["structure search with the learned potential PET-MAD and D3 (240 atoms): 729 s on 16 vCPUs (AMD EPYC).", "r²SCAN+rVV10 potentials and edges of a bulk crystal in our DFT code, 2 runs (3 to 28 atoms): 4 to 26 s each on 16 vCPUs (AMD EPYC).", "HSE06 band edges of a bulk crystal in our DFT code (3 atoms): 5 s on 16 vCPUs (AMD EPYC).", "HSE06 band edges of a bulk crystal in our DFT code (28 atoms): 16 s on 60 vCPUs (AMD EPYC).", "r²SCAN+rVV10 relaxation of a slab in our DFT code, 3 runs (72 to 240 atoms): 21 to 672 s each on 16 vCPUs (AMD EPYC, Intel Xeon).", "r²SCAN+rVV10 single point of a slab in our DFT code (240 atoms): 269 s on 60 vCPUs (Intel Xeon).", "r²SCAN+rVV10 single point of a slab in our DFT code, 2 runs (72 to 168 atoms): 42 to 148 s each on 16 vCPUs (AMD EPYC)."]}